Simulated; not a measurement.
{"material": "amorphous Si₆₂Sr₂₆Al₁₂ oxide", "family": "silicate, aluminate and oxynitride glasses", "design": {"Al": 12, "Mg": 0, "Sr": 26, "La": 0, "Y": 0, "Sc": 0, "Ta": 0, "Ti": 0, "nitrogen": 0}, "nominal_atomic_percent": {"Si": 23.13, "Sr": 9.7, "Al": 4.48, "O": 62.69}, "method": "One small cell of this glass, which a learned potential quenched from the melt. r²SCAN in the DFT code relaxed the atoms without spin, in a cell whose volume the potential had set, and HSE06 was run on the result. A gap lies between a cell's highest filled and lowest empty levels at Γ, so tail and defect states count. The formation energy is from the elements' crystals and O₂ and N₂ molecules, with no correction. The quench is many orders of magnitude faster than any real melt's, and the glass has no hydrogen or pores, so a deposited film may be denser or lighter. This composition may crystallise or unmix when it is really melted.", "check_against_measurements": "None of these values has been checked against measurements.", "atoms_in_the_cell": {"Al": 4, "O": 51, "Si": 19, "Sr": 7}, "shows_crystalline_order": false, "formation_energy_ev_per_atom": -3.052, "r2scan_gap_ev": 4.414, "hse06_gap_ev": 5.478, "relaxation": {"converged": true, "steps": 15, "energy_change_ev": -0.192, "largest_force_left_ev_per_angstrom": 0.04}, "structure_from_the_learned_potential": {"cubic_cell_side_angstrom": 10.593, "positions_angstrom": {"Al": [[7.233, 7.146, 4.358], [10.444, 10.208, 4.207], [9.392, 1.098, 10.533], [6.354, 9.484, 2.673]], "O": [[7.654, 9.299, 1.549], [0.919, 7.764, 10.458], [0.651, 9.979, 5.818], [0.145, 10.534, 10.56], [10.067, 5.063, 5.62], [4.693, 4.968, 4.437], [10.298, 2.777, 6.74], [7.894, 0.274, 10.102], [7.548, 8.925, 6.81], [2.002, 7.891, 6.805], [4.905, 9.055, 1.829], [9.573, 3.073, 4.02], [3.412, 0.657, 1.999], [0.512, 8.931, 3.221], [10.147, 7.539, 6.412], [9.014, 1.887, 1.509], [1.019, 6.593, 4.218], [0.556, 3.272, 1.808], [2.928, 2.811, 8.267], [4.606, 2.818, 2.993], [9.267, 4.733, 8.462], [6.648, 6.14, 5.735], [8.803, 10.311, 4.724], [4.323, 7.139, 6.05], [4.618, 4.725, 7.01], [2.907, 8.456, 4.382], [7.778, 5.328, 0.731], [9.121, 8.465, 10.058], [3.375, 6.611, 10.286], [5.106, 5.328, 1.228], [2.306, 7.27, 2.056], [3.81, 9.733, 6.711], [3.834, 1.012, 4.685], [8.934, 6.979, 4.209], [0.269, 0.992, 3.258], [7.854, 2.701, 7.401], [6.619, 8.512, 9.656], [5.364, 2.302, 7.571], [9.767, 2.349, 9.346], [5.918, 0.628, 2.912], [0.331, 9.247, 8.323], [4.798, 4.249, 9.502], [6.732, 0.633, 6.09], [2.927, 9.24, 0.233], [2.767, 4.247, 0.615], [6.699, 8.916, 4.359], [6.746, 4.151, 2.808], [6.581, 6.762, 2.814], [1.491, 3.374, 4.94], [6.346, 3.045, 5.164], [4.797, 0.522, 10.467]], "Si": [[4.39, 1.161, 3.259], [10.538, 3.542, 5.285], [3.32, 8.411, 5.985], [0.042, 9.047, 9.902], [5.072, 5.752, 5.864], [10.164, 2.303, 2.666], [9.302, 3.201, 7.999], [1.699, 7.912, 3.461], [7.517, 9.861, 5.534], [7.718, 9.252, 10.54], [0.624, 8.716, 6.835], [10.187, 6.557, 5.077], [6.633, 5.52, 1.813], [2.449, 7.703, 0.467], [3.991, 5.115, 0.076], [4.108, 10.129, 0.956], [4.343, 3.524, 8.086], [6.625, 2.196, 6.511], [5.635, 3.728, 3.899]], "Sr": [[2.15, 2.002, 10.573], [2.427, 4.527, 3.053], [2.258, 1.372, 6.305], [5.589, 10.178, 8.238], [9.989, 4.909, 0.178], [6.529, 2.128, 0.99], [7.952, 6.949, 8.089]]}}, "structure_relaxed_by_dft": {"cubic_cell_side_angstrom": 10.593, "positions_angstrom": {"Al": [[7.208, 7.124, 4.44], [10.397, 10.211, 4.218], [9.489, 1.098, 10.444], [6.231, 9.091, 2.719]], "O": [[7.475, 9.484, 1.535], [0.952, 7.771, 10.38], [0.618, 10.001, 5.819], [0.224, 10.531, 10.478], [10.022, 5.052, 5.624], [4.689, 4.875, 4.377], [10.291, 2.783, 6.708], [7.995, 0.253, 10.045], [7.56, 8.973, 6.88], [1.957, 7.934, 6.811], [4.769, 8.869, 1.804], [9.609, 3.088, 3.946], [3.45, 0.637, 2.067], [0.361, 8.891, 3.219], [10.092, 7.561, 6.294], [9.167, 1.874, 1.449], [0.971, 6.559, 4.165], [0.689, 3.234, 1.814], [2.967, 2.784, 8.349], [4.99, 2.699, 2.868], [9.214, 4.738, 8.453], [6.556, 6.127, 5.758], [8.754, 10.352, 4.728], [4.168, 7.058, 5.87], [4.489, 4.701, 6.944], [2.768, 8.535, 4.346], [7.874, 5.677, 0.779], [9.13, 8.457, 10.213], [3.371, 6.642, 10.312], [5.214, 5.491, 1.178], [2.223, 7.3, 2.031], [3.876, 9.675, 6.609], [3.763, 1.363, 4.706], [8.87, 6.874, 4.146], [0.342, 0.98, 3.304], [7.871, 2.651, 7.414], [6.639, 8.512, 9.66], [5.382, 2.365, 7.563], [9.821, 2.396, 9.317], [5.797, 0.286, 3.112], [0.136, 9.16, 8.279], [4.808, 4.403, 9.427], [6.67, 0.641, 6.092], [2.87, 9.302, 0.234], [2.949, 4.232, 0.705], [6.686, 8.852, 4.482], [6.868, 4.472, 2.906], [6.529, 7.061, 2.798], [1.464, 3.393, 4.927], [6.463, 3.089, 5.151], [4.857, 0.427, 10.543]], "Si": [[4.432, 1.135, 3.332], [10.515, 3.554, 5.256], [3.252, 8.4, 5.924], [0.024, 9.028, 9.888], [4.984, 5.704, 5.796], [10.272, 2.28, 2.654], [9.304, 3.213, 7.968], [1.589, 7.921, 3.423], [7.492, 9.872, 5.57], [7.715, 9.266, 10.549], [0.549, 8.711, 6.792], [10.141, 6.523, 5.02], [6.69, 5.74, 1.817], [2.444, 7.745, 0.459], [4.069, 5.18, 0.086], [4.096, 10.076, 1.014], [4.339, 3.553, 8.094], [6.628, 2.207, 6.501], [5.777, 3.751, 3.85]], "Sr": [[2.319, 2.019, 0.084], [2.452, 4.52, 3.099], [2.181, 1.42, 6.318], [5.583, 10.143, 8.225], [9.926, 4.774, 0.206], [6.724, 1.54, 1.256], [7.956, 6.982, 8.154]]}}, "run_times": ["a learned potential's quench at 7 K/ps in LAMMPS, 4 melts to a run, 4 runs (402 atoms): 2,720 to 2,979 s each on 4 vCPUs (AMD EPYC, Intel Xeon).", "a learned potential's quench of 6 small cells in LAMMPS (80 atoms): 176 s on 4 vCPUs (AMD EPYC).", "r²SCAN relaxation, 6 runs (78 to 83 atoms): 23 to 90 s each on 16 vCPUs (AMD EPYC, Intel Xeon).", "r²SCAN single point, 6 runs (78 to 83 atoms): 5 to 23 s each on 16 vCPUs (AMD EPYC, Intel Xeon).", "HSE06 single point, 6 runs (78 to 83 atoms): 12 to 50 s each on 16 vCPUs (AMD EPYC, Intel Xeon)."]}